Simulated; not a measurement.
{"formula": "Hf2RhGa3", "space_group": "Cm", "property": "plasma frequency and Fermi velocity", "method": {"name": "r²SCAN", "program": "The DFT code and BoltzTraP2 26.3.1", "known_error": "In our tests on 28 metals, its plasma frequencies missed the measured ones by 13% in the median and were mostly too high, most of all in the magnets Fe and FeSn, at 1.7 and 2.6 times the measured."}, "notes": ["BoltzTraP2 interpolated the bands from 544 irreducible k-points. The sums over the Fermi surface are at 300 K, without spin–orbit coupling. The plasma frequency is Drude's, unscreened. All electrons are taken to have one mean free path λ, which isn't calculated. Correlations that make electrons heavier are left out."], "values": {"plasma_frequency_eV": 3.53, "rms_fermi_velocity_1e5_m_per_s": 4.28, "resistivity_times_mean_free_path_1e-16_ohm_m2": 18.0, "lowest_plasma_frequency_eV": 3.15, "highest_plasma_frequency_eV": 4.11, "resistivity_times_mean_free_path_along_best_axis_1e-16_ohm_m2": 13.9, "resistivity_times_mean_free_path_along_worst_axis_1e-16_ohm_m2": 23.5}, "structure": {"cell": {"a": 9.752, "b": 4.278, "c": 6.367, "beta": 130.38}, "sites": [["Hf", "2a", 0, 0, 0], ["Hf", "2a", 0.0692, 0, 0.5717], ["Rh", "2a", 0.3646, 0, 0.5754], ["Ga", "2a", 0.3671, 0, 0.1714], ["Ga", "2a", 0.6901, 0, 0.9616], ["Ga", "2a", 0.7003, 0, 0.4136]], "relaxed_in": "r²SCAN", "starting_structure": "a guess, made by putting other elements into a known structure and scaling its cell"}, "ground_state": {"method": "r²SCAN", "program": "dft", "energy_above_hull_meV_per_atom": 62, "magnetic_order": "none"}, "notes_on_the_results": {"notes": ["The plasma frequency is 4.11 eV at 8° from the normal to the bc plane, 3.25 at 8° from c and 3.15 along b, with a root mean square of 3.53. On their own k-mesh, these sums have 0.44 states per eV and atom at the Fermi level.", "The resistivity times λ is 13.9 × 10⁻¹⁶ Ω m² at 14° from the normal to the bc plane, 19.2 at 14° from c and 23.5 along b, with a harmonic mean of 18.0."]}, "run_times": {"this_property": ["r²SCAN single point with band energies (6 atoms, 486 k-points, bands at 202 k-points): 41 s on 4 vCPUs (Intel Xeon).", "r²SCAN single point with band energies, 2 runs (6 atoms, 486 k-points): 12 s (bands at 320 k-points) and 16 s (bands at 544 k-points) on 16 vCPUs (AMD EPYC).", "BoltzTraP2, band interpolation and Boltzmann transport, 2 runs (6 atoms, 5 bands): 4 s (202 irreducible k-points) and 5 s (544 irreducible k-points) on 4 vCPUs (AMD EPYC).", "Together these used 11 vCPU-minutes."]}}